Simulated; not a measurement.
{"property": "how strain changes a point defect's energies", "host": "zinc-blende GaAs", "formula": "GaAs", "defect": "Be on a site of Ga paired with Se on a site of As", "symbol": "Be_Ga–Se_As", "method": "Plane-wave PAW DFT, in a supercell of 256 sites with one k-point away from Γ, Gaussian smearing of 0.01 eV and no symmetry, at 0 K and without vibrations, dispersion or spin–orbit coupling. Each charge starts from its own lowest site, structure and spin, which a search of many sites, rebonded shapes and random moves had found in r²SCAN and HSE06, without strain and with an older build. HSE06 relaxed the atoms to 0.005 eV/Å without strain, and to 0.01 at each strain of the series. DD-r²SCAN and r²SCAN each moved the atoms again, without strain. Each method has its own lattice and elastic constants, and its cutoff's middle is 390 eV in HSE06, 450 eV in DD-r²SCAN and 450 eV in r²SCAN. DD-r²SCAN is a dielectric-dependent global hybrid on r²SCAN, whose 8.6% of exact exchange is the inverse of r²SCAN's optical permittivity. G₀W₀ gives only the slope of the host's gap, on r²SCAN's orbitals and lattice and among 6×6×6 k-points, and warned that its gap or screening isn't converged. Each relaxed cell was searched for lower electronic states. A strained one starts from the unstrained structure and magnetic order, so another form may come lower under strain. Dipoles come from the stress less the perfect supercell's, averaged over the defect's own symmetry.", "known_error": "Against measurements, and as a share of their mean size, HSE06 missed the volumes of 12 dopants in Si, Ge, GaAs and diamond by 20% on average, the pressure shifts of 16 levels in Si, Ge, GaAs and InP by 19%, and the traceless dipoles of 6 defects in Si and diamond by 26%, with every clear sign right. Most of those levels' shifts are largely the band's own. No other host was checked, and so no oxide or nitride.", "definitions": "Strain and stress are positive in tension. The conventional cell's a lies along x and its b in the plane of x and y, and tensors are listed as xx, yy, zz, yz, xz and xy. The elastic dipole is minus the formation energy's slope in the strain, with the atoms' chemical potentials fixed. The relaxation volume is that energy's slope in the pressure, where 1 Å³ is 6.24 meV/GPa. It's the crystal's change of volume at a fixed number of sites. An atom's listed neighbours are only its nearest, and may leave out bonds that are over about a tenth longer. Under biaxial strain the crystal is a film on the named plane with a free face, and under uniaxial stress a bar along the named direction with free sides, both by linear elasticity. Slopes are for the printed orientation under each equivalent plane or direction. The series takes at each sign the one that lowers the energy most, as if the defect could turn.", "notes": [], "host_crystal": {"space_group": "F-43m", "a_b_c_Å": {"HSE06": [5.684, 5.684, 5.684], "DD-r²SCAN": [5.658, 5.658, 5.658], "r²SCAN": [5.668, 5.668, 5.668]}, "volume_per_atom_Å3": {"HSE06": 22.95, "DD-r²SCAN": 22.64, "r²SCAN": 22.76}, "bulk_modulus_GPa": {"HSE06": 72, "DD-r²SCAN": 75, "r²SCAN": 72}, "elastic_constants_in_HSE06_GPa": {"C11": 117, "C12": 50, "C44": 60}, "band_gap_eV": {"HSE06": 1.28, "DD-r²SCAN": 1.4, "r²SCAN": 0.96}, "gap_under_pressure_meV_per_GPa": {"HSE06": 117.0, "DD-r²SCAN": 113.9, "r²SCAN": 110.7, "G₀W₀": 123.9}}, "states": [{"charge": 0, "net_spin_μB": 0, "structure_in_HSE06": {"point_group_within_0.04_Å": "3m", "in_words": "One Be has 3 As at 2.28 Å and 1 Se at 2.39 Å, and lies on a site of Ga, which in the perfect crystal has 4 neighbours at a mean 2.46 Å. One Se has 1 Be at 2.39 Å and 3 Ga at 2.56 Å, and lies on a site of As, which in the perfect crystal has 4 neighbours at a mean 2.46 Å.", "nearest_atoms_Å": ["Se -0.69 -0.69 -0.69", "Be 0.69 0.69 0.69", "As 1.99 1.99 -0.66", "As 1.99 -0.66 1.99", "As -0.66 1.99 1.99", "Ga 0.71 -2.20 -2.20", "Ga -2.20 0.71 -2.20", "Ga -2.20 -2.20 0.71"]}, "Bader_charges_and_volumes_in_HSE06": "Be +1.56 e and 2.9 Å³; Se -0.98 e and 32.1 Å³; the perfect host's As -0.82 e and 29.4 Å³; the perfect host's Ga +0.82 e and 16.5 Å³", "elastic_dipole_eV": {"HSE06": [-4.9, -4.9, -4.9, 0.1, 0.1, 0.1], "DD-r²SCAN": [-4.6, -4.6, -4.6, 0.1, 0.1, 0.1], "r²SCAN": [-4.5, -4.5, -4.5, 0.1, 0.1, 0.1]}, "relaxation_volume_Å3": {"HSE06": -10.8, "DD-r²SCAN": -9.8, "r²SCAN": -10.0}, "slopes_of_the_formation_energy": {"meV_per_%_of_biaxial_strain": {"(0 0 1), (0 1 0), (1 0 0)": {"HSE06": 56, "DD-r²SCAN": 53, "r²SCAN": 52}}, "meV_per_%_of_strain_under_uniaxial_stress": {"[1 1 0], [0 1 1], [1 0 1]": {"HSE06": 27, "DD-r²SCAN": 25, "r²SCAN": 25}, "[1 -1 0], [1 0 -1], [0 1 -1]": {"HSE06": 28, "DD-r²SCAN": 27, "r²SCAN": 26}}}}], "agreement_of_the_methods": "Each of the defect's volumes and slopes has 3 methods. Of the 4 that aren't close to zero, they agree on every sign, and their range is a median 7% of the largest size.", "series_in_HSE06": {"hydrostatic_pressure": {"volume_change_%": [-1.5, 0.0, 1.5], "pressure_GPa": [1.12, 0.0, -1.04], "band_gap_eV": [1.413, 1.285, 1.158], "charge_0": {"change_in_formation_energy_meV": [-75, 0, 71], "mean_distance_from_Be_to_its_3_nearest_As_Å": [2.266, 2.28, 2.293], "mean_distance_from_Se_to_its_1_nearest_Be_Å": [2.369, 2.39, 2.414]}}, "biaxial_strain_on_(0 0 1)_unless_another_is_named": {"strain_%": [-2.0, -1.0, 0.0, 1.0, 2.0], "stress_GPa": [-2.67, -1.29, 0.0, 1.2, 2.32], "volume_change_per_unit_strain": 1.15, "band_gap_eV": [1.392, 1.342, 1.285, 1.114, 0.947], "charge_0": {"change_in_formation_energy_meV": [-121, -58, 0, 54, 103], "mean_distance_from_Be_to_its_3_nearest_As_Å": [2.259, 2.269, 2.28, 2.29, 2.301], "mean_distance_from_Se_to_its_1_nearest_Be_Å": [2.359, 2.375, 2.39, 2.407, 2.425]}}, "uniaxial_stress_along_[1 1 0]_unless_another_is_named": {"strain_%": [-1.0, 0.0, 1.0], "stress_GPa": [-1.25, 0.0, 1.19], "volume_change_per_unit_strain": 0.56, "band_gap_eV": [1.27, 1.285, 1.2], "charge_0": {"direction": ["[1 -1 0]", null, "[1 1 0]"], "change_in_formation_energy_meV": [-29, 0, 26], "mean_distance_from_Be_to_its_3_nearest_As_Å": [2.272, 2.28, 2.282], "mean_distance_from_Se_to_its_1_nearest_Be_Å": [2.393, 2.39, 2.41]}}}, "run_times": ["HSE06 relaxation and search for lower states of the perfect supercell, in the DFT code (256 atoms): 90 s on one H200.", "HSE06 relaxation and search for lower states, in the DFT code (256 atoms): 110 s on one H100.", "HSE06 relaxations and searches for lower states under strain of the perfect supercell, in the DFT code, 4 runs (256 atoms): 169 to 311 s each on one H200.", "HSE06 relaxations and searches for lower states under strain, in the DFT code (256 atoms): 805 s on one H100.", "DD-r²SCAN relaxation and search for lower states of the perfect supercell, in the DFT code (256 atoms): 122 s on one H200.", "DD-r²SCAN relaxation and search for lower states, in the DFT code (256 atoms): 152 s on one H100.", "r²SCAN relaxation and search for lower states of the perfect supercell, in the DFT code (256 atoms): 281 s on 32 vCPUs (AMD EPYC).", "r²SCAN relaxation and search for lower states, in the DFT code (256 atoms): 524 s on 32 vCPUs (Intel Xeon 6975P-C)."]}